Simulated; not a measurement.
{"property": "local vibrational modes of a defect", "host": "zinc-blende AlAs", "formula": "AlAs", "defect": "Be on a site of Al paired with an interstitial H", "symbol": "Be_Al–H_i", "charge": "0", "space_group_of_the_host": "F-43m", "series": ["Local modes of an interstitial H paired with another defect, in zinc-blende AlAs", "Local modes of Be_Al–H_i in zinc-blende AlAs, by charge", "Local modes of Be_Al–H_i(0) across hosts"], "method": "Every value is calculated by DFT, and not measured, in the plane-wave PAW program VASP 6.6.1, and is in the meta-GGA r²SCAN unless it's under another method's name. The cell has 64 sites, on the lattice of r²SCAN in our DFT code, with a shifted 2×2×2 k-mesh, a cutoff of 500 eV and the PAW files Al, As_GW, Be and H_GW. Each run began with a rough one in PBEsol. The form and spin that it starts from were the lowest at this charge in HSE06, in a search of many sites, shapes and spins in our DFT code, on an earlier build, in which this charge is stable for some Fermi levels. That leaves out states whose carrier spreads into the host's bands. Such a search misses a lower form in about 4% of cases. r²SCAN relaxed that start, and moved each light atom (H#2 and Be#1) by ±0.02 Å along three axes. The other force constants began as the perfect supercell's in r²SCAN, with guessed springs for new bonds. Those that a local mode needs were then calculated, by further moves along it, until at least 95% of it lay along calculated moves. That analysis is by our own code. To compare methods, r²SCAN, the screened hybrid HSE06 and the GGAs PBEsol and RPBE were each set to relax the defect in a cell of 64 sites with one k-point, and to move it there along the highest of those modes, up to three (only the highest of a degenerate set), allowing for a small change in their shape. All keep that one lattice. Each method's own would change its values. A stretch's anharmonic levels solve Schrödinger's equation on r²SCAN's curve along that mode alone. That leaves out its coupling to bends, rotation and the neighbours' own motion, which matters most for H between two atoms or in a strong hydrogen bond. There is no dispersion term, spin–orbit coupling, temperature or zero-point expansion of the lattice.", "lab_check": "For modes of H, r²SCAN passed a check against 43 measured lines, mostly stretches, in Si, Ge, III–V and II–VI compounds and oxides. Taking the anharmonic fundamental where one is given, it was 3.3% off on average and 12% at worst, and its changes between defects in one host were 15% off, with the right sign in all 61 that were over 3%. Ten of those stretches have only a harmonic value, which was 5% too high on average. With the same anharmonic shifts, HSE06 was about 4% off (mostly too high), PBEsol 6% (mostly too low) and RPBE 3%. For modes of heavier atoms, r²SCAN passed a check against 45 measured lines in semiconductors, with none in an oxide. It found no mode for one. Its harmonic values of the rest were 2.0% off on average and 9% at worst, and its changes between defects in one host were 8% off, with the right sign in 269 of the 270 that were over 3%. HSE06 was about 2% off, and PBEsol and RPBE 3 to 4% too low. Over both H and heavier atoms, 45 isotope shifts were 4.6% off. Most of the measured lines were read in abstracts, reviews and tables, and no mode in a gap of the host's bands was among them.", "known_error": "No larger cell was tried in this host. In silicon, a cell of this size with this k-mesh mostly gave wavenumbers up to 3% lower than one of 216 sites, and another structure for H beside Pt or Ag. Harder PAW files at 950 eV changed 115 defects' modes by 0.5% on average and 7% at most. Moving every atom changed three defects' by at most 0.2%. A mode near a band's edge can count as local in one cell and not in another, and one can be missed if it's weakly localised, above all in a gap, or if it lies mostly on a displaced neighbour. Under 1,000 cm⁻¹ HSE06's values, which come from its forces, are now and then rough. ", "definitions": "A local mode here lies outside the perfect crystal's phonon bands (over 1% above their top, or in a gap and 2.5% clear of them), and has at least 30% of its kinetic energy on the light atoms and their neighbours. The defect's other atoms may have modes of their own, which are given apart, and only where they were calculated and lie over 2% above the bands. The point group is that of the atoms within about 3 Å of the defect, to 0.05 Å. Modes that it makes degenerate are given as one, at their mean, since the cell's shape and its k-points can split them, and can lower the point group too. Wavenumbers are harmonic unless they're called anharmonic, and are for each element's commonest isotope. Whether a mode shows in infrared absorption or Raman scattering isn't calculated. A light atom's force constants and own wavenumbers are with every other atom held, along its three principal axes, and aren't lines of a spectrum. Its quartiles are those of the wavenumbers among which its kinetic energy along that axis is shared once all atoms move. Inside the host's bands these are rough, since they rest mostly on the perfect crystal's force constants, and are no sharp lines. A small v is a vacancy.", "structure_in_r²SCAN": {"shape": "One Be lies 0.52 Å from a 4-fold site of Al, with 1 H at 1.78 Å and 3 As at 2.23 Å. One H lies between the sites, with 1 As at 1.53 Å and 1 Be at 1.78 Å. Those two atoms are 1.78 Å apart.", "point_group": "C3v", "atoms_Å": {"Be#1": "0.000 0.000 0.000", "H#2": "1.022 -1.025 -1.035", "As#3": "1.907 -1.907 -1.909", "As#4": "-1.072 -1.641 1.071", "As#5": "1.641 1.072 1.071", "As#6": "-1.072 1.072 -1.641", "Al#7": "3.209 -0.262 -3.210", "Al#8": "0.262 -3.210 -3.211", "Al#9": "3.208 -3.208 -0.262", "Al#10": "5.999 -0.296 -6.000", "Al#11": "5.999 -5.999 -0.297"}, "largest_force_left_eV/Å": 0.005}, "electrons_in_r²SCAN": {"net_spin_μB": 0, "least_gap_within_one_spin_at_the_k_point_eV": 2.28, "energies_of_other_net_spins_above_it_unrelaxed_with_64_sites_and_one_k_point_eV": {"2 μB": 2.22}}, "top_of_the_host's_phonon_bands_in_r²SCAN": "404 cm⁻¹, from the force constants of a perfect cell of 216 sites. Those lack the long-range field of the longest longitudinal optical waves, which may lie higher, or in a gap. Without that field a gap among the optical bands can also close, and a mode in it then isn't listed.", "local_modes": [{"r²SCAN_wavenumber_cm⁻¹": 2113, "degeneracy": 1, "lies": "423% above the host's phonon bands", "motion": "It mainly stretches As#3–H#2.", "shares_of_its_kinetic_energy": {"H#2": 0.99}, "moves_for_a_longest_of_1": {"H#2": "-0.58 0.58 0.57"}, "changes_of_bonds_with_those_moves": {"H#2–As#3": 1.01, "Be#1–H#2": -1.0}, "direction_of_H#2's_move": "0° from a ⟨111⟩ direction", "isotopes_in_r²SCAN": [{"change": "D in place of H at H#2", "wavenumber_cm⁻¹": 1503, "shift_cm⁻¹": -610.1, "ratio_of_H's_to_D's": 1.406}], "anharmonic_in_r²SCAN": {"fundamental_cm⁻¹": 2061, "change_from_the_harmonic_%": -2.4, "first_overtone_cm⁻¹": 4096, "fundamental_with_D_cm⁻¹": 1474, "ratio_of_H's_to_D's": 1.398, "change_in_As#3–H#2_in_Å_and_energy_in_eV": ["-0.322 1.499", "-0.161 0.279", "0.000 0.000", "0.161 0.167", "0.322 0.559", "0.484 1.155"], "notes": ["Of the terms that are left out, the neighbours' giving way to its mean pull would by itself lower it by roughly 2%."]}, "by_method_with_64_sites_and_one_k_point_cm⁻¹": {"r²SCAN": 2104, "HSE06": 2136, "PBEsol": 1951, "RPBE": 2000}, "methods'_range_as_%_of_their_mean": 9.0}, {"r²SCAN_wavenumber_cm⁻¹": 540, "degeneracy": 2, "split_in_this_cell_into_cm⁻¹": [540, 539], "lies": "34% above the host's phonon bands", "shares_of_its_kinetic_energy": {"Be#1": 0.87, "H#2": 0.04}, "isotopes_in_r²SCAN": [{"change": "D in place of H at H#2", "wavenumber_cm⁻¹": 536, "shift_cm⁻¹": -3.8, "ratio_of_H's_to_D's": 1.007}], "by_method_with_64_sites_and_one_k_point_cm⁻¹": {"r²SCAN": 552, "HSE06": 559, "PBEsol": 558, "RPBE": 563}, "methods'_range_as_%_of_their_mean": 1.9}, {"r²SCAN_wavenumber_cm⁻¹": 424, "degeneracy": 2, "split_in_this_cell_into_cm⁻¹": [425, 423], "lies": "5% above the host's phonon bands, but so near them that the longest longitudinal optical waves, which the cell lacks, may reach it", "motion": "H#2 moves across its bonds to As#3 and Be#1: a bend, or wag.", "shares_of_its_kinetic_energy": {"H#2": 0.45, "Al#8": 0.11, "Al#7": 0.1, "Al#9": 0.1, "Be#1": 0.04, "As#3": 0.03}, "isotopes_in_r²SCAN": [{"change": "D in place of H at H#2", "no_value": "It then mixes with other modes, or no longer counts as local."}], "by_method_with_64_sites_and_one_k_point_cm⁻¹": {"r²SCAN": 440, "HSE06": 428, "PBEsol": 417, "RPBE": 424}, "methods'_range_as_%_of_their_mean": 5.5}, {"r²SCAN_wavenumber_cm⁻¹": 320, "degeneracy": 2, "split_in_this_cell_into_cm⁻¹": [321, 319], "lies": "in the gap between the host's phonon bands, from 217 to 329 cm⁻¹", "shares_of_its_kinetic_energy": {"H#2": 0.32, "Al#7": 0.11, "Al#8": 0.11, "Al#9": 0.11, "Al#10": 0.04, "Al#11": 0.03}, "isotopes_in_r²SCAN": [{"change": "D in place of H at H#2", "wavenumber_cm⁻¹": 260, "shift_cm⁻¹": -59.6, "ratio_of_H's_to_D's": 1.229}]}, {"r²SCAN_wavenumber_cm⁻¹": 296, "degeneracy": 1, "lies": "in the gap between the host's phonon bands, from 217 to 329 cm⁻¹", "shares_of_its_kinetic_energy": {"Be#1": 0.77, "As#3": 0.03, "Al#9": 0.03}, "moves_for_a_longest_of_1": {"Be#1": "-0.58 0.58 0.57", "H#2": "0.14 -0.08 0.09", "As#3": "0.03 -0.04 -0.04", "Al#7": "-0.05 -0.06 0.05", "Al#8": "0.06 0.05 0.05", "Al#9": "-0.04 0.04 -0.08", "Al#11": "-0.02 0.02 -0.05"}, "changes_of_bonds_with_those_moves": {"Be#1–H#2": 1.07, "Be#1–As#5": -0.16, "Be#1–As#4": -0.17, "Be#1–As#6": -0.18}, "direction_of_Be#1's_move": "0° from a ⟨111⟩ direction"}], "light_atoms_in_r²SCAN": [{"atom": "H#2", "neighbours_Å": {"As#3": 1.525, "Be#1": 1.779}, "angle_between_them_°": 179, "principal_axes": [{"axis": "-0.58 0.58 0.57", "force_constant_eV/Å²": 16.4, "own_wavenumber_cm⁻¹": 2101, "quartiles_cm⁻¹": [2110, 2110, 2110]}, {"axis": "-0.56 -0.80 0.24", "force_constant_eV/Å²": 0.54, "own_wavenumber_cm⁻¹": 383, "quartiles_cm⁻¹": [320, 430, 430]}, {"axis": "0.60 -0.18 0.78", "force_constant_eV/Å²": 0.53, "own_wavenumber_cm⁻¹": 378, "quartiles_cm⁻¹": [320, 380, 420]}], "harmonic_zero_point_energy_saved_by_D_meV": 51}, {"atom": "Be#1", "neighbours_Å": {"H#2": 1.779, "As#5": 2.233, "As#4": 2.233, "As#6": 2.234}, "principal_axes": [{"axis": "0.72 0.69 0.04", "force_constant_eV/Å²": 8.78, "own_wavenumber_cm⁻¹": 515, "quartiles_cm⁻¹": [540, 540, 540]}, {"axis": "-0.38 0.44 -0.82", "force_constant_eV/Å²": 8.75, "own_wavenumber_cm⁻¹": 514, "quartiles_cm⁻¹": [540, 540, 540]}, {"axis": "0.58 -0.58 -0.58", "force_constant_eV/Å²": 3.05, "own_wavenumber_cm⁻¹": 304, "quartiles_cm⁻¹": [300, 300, 300]}]}], "bonds_by_method_with_64_sites_and_one_k_point_Å": {"H#2–As#3": {"r²SCAN": 1.526, "HSE06": 1.526, "PBEsol": 1.559, "RPBE": 1.552}, "Be#1–H#2": {"r²SCAN": 1.783, "HSE06": 1.778, "PBEsol": 1.726, "RPBE": 1.71}}, "host_crystal": {"primitive_cell_Å": ["2.8394 -2.8394 0.0000", "-2.8394 0.0000 -2.8393", "2.8394 2.8394 0.0000"], "supercell_matrices": {"64 sites": [[-2, -4, -2], [-2, 0, 2], [-2, 0, -2]]}}, "run_times": ["r²SCAN relaxation, force constants and local modes, in VASP, in the small cell, on a 2×2×2 k-mesh (65 atoms): 3,148 s on 32 vCPUs (Intel Xeon).", "r²SCAN relaxation and displacements, in VASP, in the small cell (65 atoms): 605 s on 16 vCPUs (Intel Xeon).", "HSE06 relaxation and displacements, in VASP, in the small cell (65 atoms): 416 s on 32 vCPUs (AMD EPYC).", "PBEsol relaxation and displacements, in VASP, in the small cell (65 atoms): 152 s on 16 vCPUs (Intel Xeon).", "RPBE relaxation and displacements, in VASP, in the small cell (65 atoms): 200 s on 16 vCPUs (AMD EPYC).", "r²SCAN single point at another spin, in VASP, in the small cell (65 atoms): 135 s on 16 vCPUs (AMD EPYC)."]}